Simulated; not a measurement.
{"reaction": "Ir(CH2CHCH2)(CO)2 + CH4 → IrH(CH2CHCH2)(CH3)(CO)2", "what": "Oxidative addition in the gas: the metal inserts into the C–H bond of CH4.", "abbreviations": {"CH2CHCH2": "allyl"}, "about": "One reaction of two uncharged molecules in the gas. The first is a precursor for atomic layer or chemical vapour deposition, a fragment of one or the product of its earlier exchanges, and the other a co-reactant, etchant, by-product or radical that it may meet. Such reactions run where doses overlap, and are only analogues of those on a surface. The reaction was listed by rule, so the same pair may react faster in another way, and its molecules may never have been made. Each is taken as a monomer, though some, such as BH3 and many of Al's, dimerise. Formulas show which atoms are joined, and no multiple bonds.", "method": {"program": "PySCF 2.15.1, in Gaussian basis sets with density fitting. Elements beyond Kr have scalar-relativistic core potentials, and lighter ones no relativity.", "search": "The learned potential OrbMol-v2 searched each molecule's shapes, conformers and spins. It sought the path from random guesses with the bonds half made, and by drawing the free molecules together, and followed each saddle down on both sides. Isomers of one complex are taken to interconvert freely.", "structures": "The lowest few forms of each molecule and the lowest path's saddles were relaxed in ωB97X-D3(BJ), in def2-TZVP with def2-SVP on C and H. So were that path's intermediates, and the reactants' complex and the deepest one where the potential binds them by over 34 kJ/mol, in one whole spin. That functional also gave the harmonic vibrations (by finite differences), the dipoles, the Mayer bond orders and the Hirshfeld charges, whose free atoms are spherical, spin-restricted Hartree–Fock ones.", "energies": "Single points on those structures in def2-TZVPD, with no counterpoise correction. ωB97M-V is the main method, and each molecule has the spin that is lowest in it. Open shells are unrestricted, and so is a singlet saddle, pair's complex or molecule with a partly filled d shell, where ωB97X-D3(BJ) finds that lower. Those states were tested for stability only in that functional, from which the others start. The d⁰ molecules of Cr, Ru and Os were tested too, unless a doubt says otherwise, but are taken as open shells only where all four functionals prefer that by 8 kJ/mol or more, since exact exchange favours it. Other singlet molecules are restricted and untested. r²SCAN has no exact exchange, and usually puts barriers too low. Spin–orbit coupling is left out, but for the levels of free O, OH and halogen atoms, which are from separate first-order PBE0 runs in our DFT code.", "CCSD(T)": "On restricted Hartree–Fock orbitals with a frozen core, in def2-TZVPP, plus MP2's change on going to def2-QZVPP. It isn't extrapolated to a complete basis. Transition metals' outer s and p shells, and the d shells of Ga to Br and In to I, are correlated in these valence bases with no counterpoise correction, which overbinds their saddles and complexes (by up to 26 kJ/mol, or 39%, in a few tests in MP2).", "thermal_terms": "Ideal gases at 1 bar, of rigid rotors with unscaled harmonic vibrations, each in one conformer. The entropy of modes under about 100 cm⁻¹ is damped by Grimme's formula. All the methods share these terms.", "rates": "Transition-state theory from the free reactants over each saddle, with Eckart's tunnelling. That is in series with their meeting, as hard spheres 5 Å across, and with the products' parting, by detailed balance with such a meeting (or for a single product, with its falling apart at kT/h). They're forward rates, in the limit of high pressure, with any complex in a steady state. An error of 10 kJ/mol changes one eightfold at 300 °C. The shared entropies' error can be tenfold too, and isn't in the spread."}, "known_errors": ["Against measurements on small molecules, ωB97M-V missed three of our five marks. Its reaction enthalpies are off by 7 kJ/mol on average (8%) in 27 cases with no transition metal, which passed, and by 20 (24%) in 14 with one, which missed. Its 16 rates of abstraction are off threefold on average, which passed. Its 12 other rates are off twentyfold, and their changes between like cases by 106%, which missed. The worst are its only two of transition metals: Ti(NMe2)4 with NH3 is ten million times too slow, for no known reason, and Fe(CO)4 with H2, which changes spin, 20,000 times too fast. Its 20 activation energies are off by 7 kJ/mol (42%), which missed. In that order CCSD(T), which lacks that Ti case, is off by 6%, 16%, elevenfold, eightfold and 21%. Four more cases have no calculated rate. Nearly all the rates are of silanes and germanes, and none is of Mo, W, Ru, Rh or Ir, nor of an exchange between centres, a silylation, an addition to an oxo or a transfer of O.", "In 47 random cases with a rate, most of them small, a separate search from other random starts gave one over ten times higher in 1 (2%), by 300,000 times, and over ten times lower in 2.", "DFT refines only the potential's lowest saddle for a stage, unless that fails. "], "molecules": {"Ir(CH2CHCH2)(CO)2": {"spin": "singlet", "charges_e": ["Ir -0.00"], "dipole_D": 2.63, "symmetry_number": 1}, "CH4": {"spin": "singlet", "reacting_bonds": ["C–H 1.10 Å, order 1.00"], "dipole_D": 0.0, "symmetry_number": 12}, "IrH(CH2CHCH2)(CH3)(CO)2": {"search": "This form is from a further search, which made its ligands change places. It's 11 kJ/mol under the first search's in ωB97M-V, from which the path was sought.", "spin": "singlet", "reacting_bonds": ["Ir–C 2.14 Å, order 0.82", "Ir–H 1.60 Å, order 0.81"], "charges_e": ["Ir +0.13"], "dipole_D": 1.95, "symmetry_number": 1}}, "the_parted_bond_in_the_product": "C–H 2.47 Å, order 0.07", "reaction_enthalpy_at_298_K_kJ_mol": {"ωB97M-V": 39.1, "PW6B95-D3(BJ)": 60.0, "PBE0-D3(BJ)": 46.4, "r²SCAN-D4": 44.9, "CCSD(T)": 38.6, "range": "21.4 kJ/mol, 47% of their mean size", "signs": "agree"}, "of_which_zero_point_kJ_mol": 6.1, "reaction_entropy_at_298_K_J_mol_K": -147.0, "ωB97M-V_reaction_free_energy_at_1_bar_kJ_mol": {"100 °C": 93.9, "200 °C": 108.4, "300 °C": 122.6, "400 °C": 136.5}, "paths": [{"whole_spin": "singlet", "tries": 144, "path": "The lowest found. A lower one may exist.", "stages": [{"saddle_between": "the reactants' complex and the product, by descents on the potential, whose saddle is like this one", "imaginary_mode_cm-1": "921i", "enthalpy_over_the_free_reactants_at_298_K_kJ_mol": {"ωB97M-V": 126.4, "PW6B95-D3(BJ)": 143.1, "PBE0-D3(BJ)": 126.2, "r²SCAN-D4": 125.9, "CCSD(T)": 126.3, "range": "17.2 kJ/mol, 13% of their mean size", "signs": "agree"}, "of_which_zero_point_kJ_mol": -1.1, "entropy_at_298_K_J_mol_K": -139.4, "parting": ["C–H 1.45 Å, order 0.46"], "forming": ["Ir–C 2.30 Å, order 0.47", "Ir–H 1.64 Å, order 0.52"], "charge_on_the_first_reactants_atoms_e": -0.01, "structure_Å": "Ir 0.00 0.00 0.00; C 1.21 -0.18 1.98; H 0.43 -0.31 2.73; H 1.98 0.56 2.21; C 1.50 -1.20 1.06; H 2.47 -1.20 0.55; C 0.43 -2.04 0.58; H -0.29 -2.42 1.31; H 0.68 -2.77 -0.20; C -1.80 -0.18 0.61; O -2.88 -0.33 0.95; C -0.03 1.89 -0.25; O -0.04 3.02 -0.40; C 1.40 -0.23 -1.81; H 1.74 -1.27 -1.85; H 1.14 0.09 -2.83; H -0.04 -0.30 -1.62; H 2.21 0.42 -1.47"}]}], "rates": {"°C": [100, 200, 300, 400], "log10_rate_constant_cm3_per_molecule_and_s": {"ωB97M-V": [-31.1, -27.3, -24.8, -22.9], "PW6B95-D3(BJ)": [-33.5, -29.1, -26.3, -24.2], "PBE0-D3(BJ)": [-31.1, -27.3, -24.7, -22.9], "r²SCAN-D4": [-31.1, -27.3, -24.7, -22.9], "CCSD(T)": [-31.1, -27.3, -24.7, -22.9], "range": [2.4, 1.8, 1.6, 1.3]}, "ωB97M-V_log10_chance_per_collision": [-21.9, -18.1, -15.6, -13.8], "ωB97M-V_limited_at_300_°C_by": "a saddle", "ωB97M-V_tunnelling_factor_at_the_highest_saddle": [1.8, 1.4, 1.3, 1.2]}, "doubts": ["A single product has to lose its energy in collisions, so at a reactor's low pressure the rate can be far lower, or the product may fall apart in another way."], "run_times": ["search over shapes, conformers and spins, with the learned potential OrbMol-v2, 3 runs (5 to 18 atoms): 9 to 116 s each on 4 vCPUs (AMD EPYC, Intel Xeon).", "ωB97X-D3(BJ) relaxations and vibrations, and single points in four functionals, in PySCF, 2 runs (13 to 18 atoms): 795 to 2,402 s each on 8 vCPUs (AMD EPYC).", "ωB97X-D3(BJ) relaxations and vibrations, and single points in four functionals, in PySCF (5 atoms): 15 s on 4 vCPUs (AMD EPYC).", "search for a reaction's path, with the learned potential OrbMol-v2, 2 runs (18 atoms): 668 to 774 s each on 16 vCPUs (AMD EPYC).", "ωB97X-D3(BJ) saddle search and vibrations, and single points in four functionals, in PySCF (18 atoms): 1,082 s on 8 vCPUs (Intel Xeon).", "CCSD(T) in a triple-zeta basis, and MP2 in that and a quadruple-zeta one, in PySCF, 2 runs (18 atoms): 6,314 to 7,345 s each on 32 vCPUs (AMD EPYC).", "CCSD(T) in a triple-zeta basis, and MP2 in that and a quadruple-zeta one, in PySCF (13 atoms): 3,160 s on 16 vCPUs (Intel Xeon).", "CCSD(T) in a triple-zeta basis, and MP2 in that and a quadruple-zeta one, in PySCF (5 atoms): 7 s on 4 vCPUs (AMD EPYC).", "search for forms with the ligands in other places, with the learned potential OrbMol-v2 (18 atoms): 45 s on 4 vCPUs (Intel Xeon).", "ωB97X-D3(BJ) relaxations and vibrations, and single points in four functionals, in PySCF, 2 runs (18 atoms): 1,021 to 1,144 s each on 16 vCPUs (AMD EPYC, Intel Xeon)."]}